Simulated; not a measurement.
{"formula": "Ge2B2O5", "space_group": "P1", "property": "infrared spectrum", "method": {"name": "r²SCAN, from the harmonic vibrations at Γ and the Born charges", "program": "dft", "known_error": "In our tests of r²SCAN on 200 measured infrared and Raman lines of 41 crystals, half of the frequencies were within 1.6% and nine in ten within 7%, soft ones worst, but no intensity was compared with a measurement."}, "notes": ["By symmetry, the optical modes are 78A, seen in both Raman and infrared spectra.", "Only a few kinds of bond are examined in naming a mode's motion, so it may also stretch others.", "The lines are at their harmonic, transverse frequencies. Stability away from Γ wasn't calculated. Intensities are areas, averaged over directions and for a mole of the formula as it's written. A relative one has the largest as 100. Only the main shares of the kinetic energy are given.", "The remaining notes are on the crystal's structure and ground state.", "The gap in r²SCAN is typically 20 to 30% too narrow, by our tests."], "caution": "Some of these results are doubtful; see the notes after them.", "structure": {"cell": {"a": 6.598, "b": 7.088, "c": 7.686, "alpha": 76.7, "beta": 77.34, "gamma": 72.99}, "sites": [["Ge", "1a", 0, 0, 0], ["Ge", "1a", 0.0089, 0.0048, 0.5608], ["Ge", "1a", 0.1964, 0.4767, 0.3283], ["Ge", "1a", 0.5742, 0.9686, 0.8607], ["Ge", "1a", 0.6972, 0.4609, 0.6096], ["Ge", "1a", 0.7679, 0.4244, 0.1838], ["B", "1a", 0.0496, 0.6087, 0.7993], ["B", "1a", 0.1962, 0.2749, 0.699], ["B", "1a", 0.2046, 0.3166, 0.0078], ["B", "1a", 0.5095, 0.8182, 0.4039], ["B", "1a", 0.5388, 0.1186, 0.1699], ["B", "1a", 0.5529, 0.1175, 0.4889], ["O", "1a", 0.0129, 0.235, 0.0799], ["O", "1a", 0.0551, 0.1361, 0.7403], ["O", "1a", 0.0743, 0.4855, 0.6781], ["O", "1a", 0.1238, 0.5327, 0.96], ["O", "1a", 0.3227, 0.229, 0.8467], ["O", "1a", 0.3331, 0.2558, 0.521], ["O", "1a", 0.3383, 0.2793, 0.1468], ["O", "1a", 0.4924, 0.9245, 0.2339], ["O", "1a", 0.5086, 0.62, 0.4498], ["O", "1a", 0.542, 0.9111, 0.531], ["O", "1a", 0.6438, 0.1731, 0.2977], ["O", "1a", 0.6868, 0.1083, 0.9946], ["O", "1a", 0.686, 0.139, 0.6125], ["O", "1a", 0.9134, 0.4036, 0.3877], ["O", "1a", 0.9455, 0.8077, 0.7632]], "relaxed_in": "r²SCAN", "starting_structure": "a guess, made by putting other elements into another crystal's structure, and relaxing or resizing it with learned potentials"}, "values": {"infrared_active_lines": 78, "strongest_line_cm-1": 1318, "its_intensity_km_per_mol": 707, "total_intensity_km_per_mol": 8880, "highest_polar_longitudinal_frequency_cm-1": 1418, "lines": [{"frequency_cm-1": 91, "symmetry": "A", "relative_intensity": 0, "raman_active": true, "kinetic_energy": "Ge 67%, O 30%"}, {"frequency_cm-1": 92, "symmetry": "A", "relative_intensity": 0, "raman_active": true, "kinetic_energy": "Ge 88%"}, {"frequency_cm-1": 101, "symmetry": "A", "relative_intensity": 4, "raman_active": true, "kinetic_energy": "Ge 72%, O 23%"}, {"frequency_cm-1": 107, "symmetry": "A", "relative_intensity": 4, "raman_active": true, "kinetic_energy": "Ge 75%, O 22%"}, {"frequency_cm-1": 112, "symmetry": "A", "relative_intensity": 4, "raman_active": true, "kinetic_energy": "Ge 84%"}, {"frequency_cm-1": 121, "symmetry": "A", "relative_intensity": 2, "raman_active": true, "kinetic_energy": "Ge 84%"}, {"frequency_cm-1": 124, "symmetry": "A", "relative_intensity": 5, "raman_active": true, "kinetic_energy": "Ge 82%"}, {"frequency_cm-1": 129, "symmetry": "A", "relative_intensity": 0, "raman_active": true, "kinetic_energy": "Ge 48%, O 45%"}, {"frequency_cm-1": 136, "symmetry": "A", "relative_intensity": 2, "raman_active": true, "kinetic_energy": "Ge 71%, O 27%"}, {"frequency_cm-1": 143, "symmetry": "A", "relative_intensity": 3, "raman_active": true, "kinetic_energy": "O 53%, Ge 40%"}, {"frequency_cm-1": 146, "symmetry": "A", "relative_intensity": 0, "raman_active": true, "kinetic_energy": "Ge 75%, O 23%"}, {"frequency_cm-1": 150, "symmetry": "A", "relative_intensity": 1, "raman_active": true, "kinetic_energy": "Ge 52%, O 43%"}, {"frequency_cm-1": 157, "symmetry": "A", "relative_intensity": 4, "raman_active": true, "kinetic_energy": "Ge 64%, O 31%"}, {"frequency_cm-1": 169, "symmetry": "A", "relative_intensity": 3, "raman_active": true, "kinetic_energy": "Ge 80%, O 16%"}, {"frequency_cm-1": 173, "symmetry": "A", "relative_intensity": 2, "raman_active": true, "kinetic_energy": "Ge 57%, O 38%"}, {"frequency_cm-1": 188, "symmetry": "A", "relative_intensity": 8, "raman_active": true, "kinetic_energy": "O 53%, Ge 40%"}, {"frequency_cm-1": 194, "symmetry": "A", "relative_intensity": 3, "raman_active": true, "kinetic_energy": "Ge 54%, O 42%"}, {"frequency_cm-1": 195, "symmetry": "A", "relative_intensity": 7, "raman_active": true, "kinetic_energy": "Ge 59%, O 35%"}, {"frequency_cm-1": 217, "symmetry": "A", "relative_intensity": 12, "raman_active": true, "kinetic_energy": "O 57%, Ge 36%"}, {"frequency_cm-1": 225, "symmetry": "A", "relative_intensity": 7, "raman_active": true, "kinetic_energy": "O 48%, Ge 47%"}, {"frequency_cm-1": 234, "symmetry": "A", "relative_intensity": 2, "raman_active": true, "kinetic_energy": "O 64%, Ge 27%"}, {"frequency_cm-1": 241, "symmetry": "A", "relative_intensity": 1, "raman_active": true, "kinetic_energy": "O 48%, Ge 47%"}, {"frequency_cm-1": 249, "symmetry": "A", "relative_intensity": 19, "raman_active": true, "kinetic_energy": "O 49%, Ge 42%"}, {"frequency_cm-1": 260, "symmetry": "A", "relative_intensity": 4, "raman_active": true, "kinetic_energy": "O 51%, Ge 44%"}, {"frequency_cm-1": 280, "symmetry": "A", "relative_intensity": 8, "raman_active": true, "kinetic_energy": "O 72%, Ge 20%"}, {"frequency_cm-1": 287, "symmetry": "A", "relative_intensity": 2, "raman_active": true, "kinetic_energy": "O 62%, Ge 26%"}, {"frequency_cm-1": 305, "symmetry": "A", "relative_intensity": 19, "raman_active": true, "kinetic_energy": "O 79%, Ge 19%"}, {"frequency_cm-1": 317, "symmetry": "A", "relative_intensity": 9, "raman_active": true, "kinetic_energy": "O 81%"}, {"frequency_cm-1": 321, "symmetry": "A", "relative_intensity": 0, "raman_active": true, "kinetic_energy": "O 85%"}, {"frequency_cm-1": 334, "symmetry": "A", "relative_intensity": 11, "raman_active": true, "kinetic_energy": "O 79%"}, {"frequency_cm-1": 368, "symmetry": "A", "relative_intensity": 3, "raman_active": true, "kinetic_energy": "O 91%"}, {"frequency_cm-1": 374, "symmetry": "A", "relative_intensity": 17, "raman_active": true, "kinetic_energy": "O 90%"}, {"frequency_cm-1": 384, "symmetry": "A", "relative_intensity": 4, "raman_active": true, "kinetic_energy": "O 89%"}, {"frequency_cm-1": 393, "symmetry": "A", "relative_intensity": 7, "raman_active": true, "kinetic_energy": "O 82%"}, {"frequency_cm-1": 396, "symmetry": "A", "relative_intensity": 19, "raman_active": true, "kinetic_energy": "O 89%"}, {"frequency_cm-1": 414, "symmetry": "A", "relative_intensity": 11, "raman_active": true, "kinetic_energy": "O 92%"}, {"frequency_cm-1": 434, "symmetry": "A", "relative_intensity": 16, "raman_active": true, "kinetic_energy": "O 89%"}, {"frequency_cm-1": 442, "symmetry": "A", "relative_intensity": 27, "raman_active": true, "kinetic_energy": "O 88%"}, {"frequency_cm-1": 453, "symmetry": "A", "relative_intensity": 4, "raman_active": true, "kinetic_energy": "O 87%"}, {"frequency_cm-1": 486, "symmetry": "A", "relative_intensity": 9, "raman_active": true, "kinetic_energy": "O 83%"}, {"frequency_cm-1": 504, "symmetry": "A", "relative_intensity": 2, "raman_active": true, "kinetic_energy": "O 84%"}, {"frequency_cm-1": 506, "symmetry": "A", "relative_intensity": 9, "raman_active": true, "kinetic_energy": "O 91%"}, {"frequency_cm-1": 527, "symmetry": "A", "relative_intensity": 2, "raman_active": true, "kinetic_energy": "O 85%"}, {"frequency_cm-1": 541, "symmetry": "A", "relative_intensity": 1, "raman_active": true, "kinetic_energy": "O 85%"}, {"frequency_cm-1": 556, "symmetry": "A", "relative_intensity": 5, "raman_active": true, "kinetic_energy": "O 79%, B 19%"}, {"frequency_cm-1": 571, "symmetry": "A", "relative_intensity": 10, "raman_active": true, "kinetic_energy": "O 78%, B 19%"}, {"frequency_cm-1": 595, "symmetry": "A", "relative_intensity": 10, "raman_active": true, "kinetic_energy": "O 81%, B 16%"}, {"frequency_cm-1": 612, "symmetry": "A", "relative_intensity": 2, "raman_active": true, "kinetic_energy": "O 86%"}, {"frequency_cm-1": 615, "symmetry": "A", "relative_intensity": 7, "raman_active": true, "kinetic_energy": "O 75%, B 23%"}, {"frequency_cm-1": 643, "symmetry": "A", "relative_intensity": 3, "raman_active": true, "kinetic_energy": "O 69%, B 30%"}, {"frequency_cm-1": 667, "symmetry": "A", "relative_intensity": 6, "raman_active": true, "kinetic_energy": "O 69%, B 30%"}, {"frequency_cm-1": 674, "symmetry": "A", "relative_intensity": 2, "raman_active": true, "kinetic_energy": "O 57%, B 43%"}, {"frequency_cm-1": 685, "symmetry": "A", "relative_intensity": 9, "raman_active": true, "kinetic_energy": "O 82%, B 17%"}, {"frequency_cm-1": 700, "symmetry": "A", "relative_intensity": 17, "raman_active": true, "kinetic_energy": "B 56%, O 43%"}, {"frequency_cm-1": 710, "symmetry": "A", "relative_intensity": 2, "raman_active": true, "kinetic_energy": "O 82%, B 18%"}, {"frequency_cm-1": 723, "symmetry": "A", "relative_intensity": 14, "raman_active": true, "kinetic_energy": "O 76%, B 23%"}, {"frequency_cm-1": 749, "symmetry": "A", "relative_intensity": 16, "raman_active": true, "kinetic_energy": "O 80%, B 20%"}, {"frequency_cm-1": 768, "symmetry": "A", "relative_intensity": 1, "raman_active": true, "kinetic_energy": "O 78%, B 22%"}, {"frequency_cm-1": 779, "symmetry": "A", "relative_intensity": 2, "raman_active": true, "kinetic_energy": "O 93%"}, {"frequency_cm-1": 810, "symmetry": "A", "relative_intensity": 6, "raman_active": true, "kinetic_energy": "O 53%, B 47%", "motion": "stretches B–O"}, {"frequency_cm-1": 843, "symmetry": "A", "relative_intensity": 65, "raman_active": true, "kinetic_energy": "B 64%, O 35%", "motion": "stretches B–O"}, {"frequency_cm-1": 853, "symmetry": "A", "relative_intensity": 29, "raman_active": true, "kinetic_energy": "B 72%, O 28%", "motion": "stretches B–O"}, {"frequency_cm-1": 895, "symmetry": "A", "relative_intensity": 76, "raman_active": true, "kinetic_energy": "O 55%, B 45%", "motion": "stretches B–O"}, {"frequency_cm-1": 907, "symmetry": "A", "relative_intensity": 41, "raman_active": true, "kinetic_energy": "O 65%, B 34%", "motion": "stretches B–O"}, {"frequency_cm-1": 929, "symmetry": "A", "relative_intensity": 97, "raman_active": true, "kinetic_energy": "B 65%, O 35%", "motion": "stretches B–O"}, {"frequency_cm-1": 947, "symmetry": "A", "relative_intensity": 57, "raman_active": true, "kinetic_energy": "B 63%, O 37%", "motion": "stretches B–O"}, {"frequency_cm-1": 953, "symmetry": "A", "relative_intensity": 40, "raman_active": true, "kinetic_energy": "B 56%, O 44%", "motion": "stretches B–O"}, {"frequency_cm-1": 975, "symmetry": "A", "relative_intensity": 20, "raman_active": true, "kinetic_energy": "B 63%, O 37%", "motion": "stretches B–O"}, {"frequency_cm-1": 994, "symmetry": "A", "relative_intensity": 42, "raman_active": true, "kinetic_energy": "O 55%, B 44%", "motion": "stretches B–O"}, {"frequency_cm-1": 1024, "symmetry": "A", "relative_intensity": 14, "raman_active": true, "kinetic_energy": "B 80%, O 20%", "motion": "stretches B–O"}, {"frequency_cm-1": 1026, "symmetry": "A", "relative_intensity": 17, "raman_active": true, "kinetic_energy": "B 69%, O 30%", "motion": "stretches B–O"}, {"frequency_cm-1": 1095, "symmetry": "A", "relative_intensity": 7, "raman_active": true, "kinetic_energy": "B 66%, O 34%", "motion": "stretches B–O"}, {"frequency_cm-1": 1119, "symmetry": "A", "relative_intensity": 71, "raman_active": true, "kinetic_energy": "O 51%, B 49%", "motion": "stretches B–O"}, {"frequency_cm-1": 1129, "symmetry": "A", "relative_intensity": 33, "raman_active": true, "kinetic_energy": "O 50%, B 50%", "motion": "stretches B–O"}, {"frequency_cm-1": 1288, "symmetry": "A", "relative_intensity": 21, "raman_active": true, "kinetic_energy": "B 73%, O 27%", "motion": "stretches B–O"}, {"frequency_cm-1": 1318, "symmetry": "A", "relative_intensity": 100, "raman_active": true, "kinetic_energy": "B 72%, O 28%", "motion": "stretches B–O"}, {"frequency_cm-1": 1345, "symmetry": "A", "relative_intensity": 57, "raman_active": true, "kinetic_energy": "B 73%, O 27%", "motion": "stretches B–O"}, {"frequency_cm-1": 1367, "symmetry": "A", "relative_intensity": 78, "raman_active": true, "kinetic_energy": "B 74%, O 26%", "motion": "stretches B–O"}]}, "ground_state": {"method": "r²SCAN", "program": "dft", "energy_above_hull_meV_per_atom": 100, "magnetic_order": "none"}, "notes_on_the_results": {"notes": ["The second strongest line, at 929 cm⁻¹, is 97% as strong as the strongest, so a small error could make them change places.", "The Born charges, as means over directions and each element's atoms, are 2.59 for Ge, 2.53 for B and −2.05 for O. A line's dipole needn't follow from the mean Born charges, since their principal values run from 2.00 to 3.22 for Ge, from 0.54 to 4.22 for B and from −3.45 to −0.85 for O."]}, "run_times": {"this_property": ["r²SCAN DFPT Γ-point phonons, permittivity and Born charges with their ground state (27 atoms, 36 k-points, further k-points of its own for the field's response): 4.5 min on 16 vCPUs (Intel Xeon)."]}}